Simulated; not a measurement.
{"formula": "Sr3Rh2O6", "space_group": "R-3c", "property": "lattice thermal conductivity", "of": {"temperature_K": 300}, "method": {"name": "the phonons' Boltzmann equation with three-phonon, four-phonon and isotope scattering, and wave-like tunnelling between branches, on forces from r²SCAN", "program": "The DFT code, phono3py 4.13 and FourPhonon 1.3, with our own scripts for the force constants", "known_error": "In our test of r²SCAN near 300 K on 44 crystals that are bonded in three dimensions, it lay typically 13% above single crystals' measured values and 50% above polycrystals', and one in ten was off by a factor of 2."}, "notes": ["The crystal is taken as perfectly ordered, and any mixing of its elements on one kind of site, as in a solid solution, would usually lower the conductivity, and greatly if their masses differ widely.", "The conductivity is a mean over directions, for the perfect lattice as it is at 0 K, whether or not that survives to this temperature.", "The force constants were fitted to the forces in 64 randomly displaced supercells, with Born charges found by perturbation theory with r²SCAN.", "The strongest bonds set the cubic forces' share, which says little of a loosely held atom.", "The carriers' medians are weighted by the heat that each mode carries, and that of the free path needn't be the product of the other two. These medians follow whichever modes still carry the heat, so more scattering can raise them.", "Branches are counted from the lowest at each wavevector.", "The phonons' mesh has 375 wavevectors, and a listed mode's share of the heat is that of all its equivalent wavevectors together. The modes nearest Γ also stand for the longer waves that the mesh misses, so their shares, and those of the lowest frequencies, depend on the mesh.", "Tunnelling between branches is in the conductivity, and is left out of the shares of the heat and of the medians.", "An element's sites are numbered in the order in which the structure lists them.", "Wavevectors q are in the reciprocal axes of the conventional cell.", "The remaining notes are on the crystal's structure and ground state.", "In our tests on compounds of Rh, Ir, Pd, Pt or Au with oxygen or a halogen, the gap in r²SCAN was typically 30 to 50% narrower than HSE06's, which may itself be too wide."], "values": {"conductivity_W_per_m_K": 4.9, "conductivity_by_axis_W_per_m_K": {"a": 3.9, "b": 3.9, "c": 6.9}, "isotopically_pure_conductivity_W_per_m_K": 4.9, "conductivity_in_100_nm_grains_W_per_m_K": 3.7, "conductivity_by_axis_within_one_100_nm_grain_W_per_m_K": {"a": 2.8, "b": 2.8, "c": 5.6}, "frequency_below_which_heat_is_carried_in_100_nm_grains_cm-1": {"50%": 81, "90%": 229}, "percent_of_heat_by_the_lowest_three_branches_in_100_nm_grains": 59, "lattice_thermal_diffusivity_mm2_per_s": 1.9, "isochoric_heat_capacity_MJ_per_m3_K": 2.55, "heat_carriers": {"median_free_path_nm": 23, "median_speed_km_per_s": 3.1, "median_lifetime_ps": 7.2, "percent_of_heat_capacity_that_carries_half_the_heat": 1.1}, "frequency_below_which_heat_is_carried_cm-1": {"50%": 67, "90%": 199}, "percent_of_heat_by_frequency_cm-1": {"0 to 50": 33, "50 to 100": 38, "100 to 150": 11, "150 to 200": 8, "200 to 250": 3, "250 to 300": 2, "over 300": 4}, "percent_of_heat_by_branch": {"1": 20, "2": 26, "3": 24, "4": 3, "5": 1, "6": 1, "7 to 66": 26}, "modes_that_carry_the_most_heat": [{"branch": 3, "at": "q = (1/5, 0, 0)", "equivalent_wavevectors": 6, "frequency_cm-1": 46, "speed_km_per_s": 5.5, "lifetime_ps": 21, "percent_of_heat": 6.4}, {"branch": 2, "at": "q = (1/5, 0, 0)", "equivalent_wavevectors": 6, "frequency_cm-1": 26, "speed_km_per_s": 3.2, "lifetime_ps": 41, "percent_of_heat": 4.3}, {"branch": 2, "at": "q = (1/5, 0, 1/5)", "equivalent_wavevectors": 6, "frequency_cm-1": 34, "speed_km_per_s": 3.5, "lifetime_ps": 32, "percent_of_heat": 3.1}, {"branch": 3, "at": "q = (1/5, 0, 1/5)", "equivalent_wavevectors": 6, "frequency_cm-1": 57, "speed_km_per_s": 5.4, "lifetime_ps": 13, "percent_of_heat": 3.1}, {"branch": 3, "at": "q = (0, 0, 1/5)", "equivalent_wavevectors": 2, "frequency_cm-1": 37, "speed_km_per_s": 6.2, "lifetime_ps": 34, "percent_of_heat": 3.0}, {"branch": 2, "at": "q = (0, 1/5, 1/5)", "equivalent_wavevectors": 6, "frequency_cm-1": 36, "speed_km_per_s": 3.5, "lifetime_ps": 31, "percent_of_heat": 2.9}, {"branch": 3, "at": "q = (0, 1/5, 1/5)", "equivalent_wavevectors": 6, "frequency_cm-1": 53, "speed_km_per_s": 5.1, "lifetime_ps": 12, "percent_of_heat": 2.5}, {"branch": 1, "at": "q = (1/5, 0, 0)", "equivalent_wavevectors": 6, "frequency_cm-1": 23, "speed_km_per_s": 2.8, "lifetime_ps": 26, "percent_of_heat": 2.1}], "heat_capacity_weighted_anharmonic_linewidth_percent_of_frequency": 2.5, "cubic_forces_at_classical_thermal_displacements_percent_of_harmonic": 16, "four_phonon_percent_of_heat_carrying_phonons_scattering": 4, "tunnelling_percent_of_conductivity": 10}, "structure": {"cell": {"a": 9.473, "c": 11.416}, "sites": [["Sr", "18e", 0.3671, 0, 0.25], ["Rh", "6a", 0, 0, 0.25], ["Rh", "6b", 0, 0, 0], ["O", "36f", 0.0282, 0.1733, 0.3832]], "relaxed_in": "r²SCAN", "starting_structure": "a guess, made by putting other elements into another crystal's structure, and relaxing or resizing it with learned potentials"}, "ground_state": {"method": "r²SCAN", "program": "dft", "energy_above_hull_meV_per_atom": 16, "magnetic_order": "none"}, "notes_on_the_results": {"notes": ["The conductivity would be 4% higher without four-phonon scattering, and 1% higher in the relaxation-time approximation.", "Our own correction for the longest sound waves, which phono3py's mesh samples poorly, gives 12% of the conductivity.", "The grains' walls are taken to scatter every phonon. The conductivity in grains includes 0.51 W/(m K) of tunnelling, which was calculated again with the walls' scattering added to the modes' widths. The values by axis within one grain include tunnelling.", "Tunnelling isn't calculated again for the mean values without four-phonon scattering and with one isotope of each element, but is held at 0.51 W/(m K).", "By the fitted force constants, the lowest optical mode at Γ is 107 cm⁻¹, moving the atoms mostly perpendicular to c, with 46% of its kinetic energy on Sr, 44% on Rh (44% on Rh1) and 10% on O; and the lowest mode of the waves that double the cell, at q = (1/2, 0, 1/2), is 67 cm⁻¹, moving the atoms mostly perpendicular to c, with 51% of its kinetic energy on Sr, 34% on Rh (21% on Rh1 and 13% on Rh2) and 15% on O. A mode can be low because its atoms are heavy, so these shares needn't show which atom is held most loosely.", "A separate calculation of its harmonic spectrum, by frozen waves, found no imaginary mode at its own wavevectors."]}, "run_times": {"this_property": ["Drawing of randomly displaced supercells: 2 s on 4 vCPUs (Intel Xeon).", "r²SCAN single point, 68 runs: from 14 s (88 atoms, 4 k-points) to 75 s (110 atoms, 6 k-points) on 16 vCPUs (Intel Xeon), summing to 40 min.", "r²SCAN DFPT permittivity and Born charges with their ground state (22 atoms, 108 k-points, further k-points of its own for the field's response): 49 s on 16 vCPUs (Intel Xeon).", "phono3py and FourPhonon, phonon Boltzmann transport with three-phonon scattering and randomly sampled four-phonon processes, after a fit of force constants to given forces (22 atoms, 375 three-phonon q-points): 7.7 min on 16 vCPUs (Intel Xeon).", "Together these used 13 vCPU-hours."]}}